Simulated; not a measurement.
{"formula": "Ca2Pt2Au", "space_group": "Immm", "property": "orbital make-up of the electronic states", "method": {"name": "r²SCAN, with Löwdin's projections of the states", "program": "our DFT code", "known_error": "In our tests on 61 crystals, our DFT code and VASP agreed within 0.05 eV on a centre and 1 point on a share nine times in ten, but another choice of orbitals often changes a share by 10 to 60% of itself, and typically moves a centre by 0.1 eV, or by 0.3 for an early metal's d and 0.7 for a metal's p."}, "notes": ["Our DFT code projects the states on free atoms' orbitals, made orthogonal by Löwdin's method, and our own script averages over energy, so counts and shares are approximate.", "A shell's centre is the mean energy of the middle 80% of its filled states, over all its element's atoms, and its marks are the means around their 10% and 90% points. Its count includes its share of the bonds, so a formally empty shell has one too.", "Energies are from the Fermi level, and states are counted down to −12 eV. A shell may have gaps between its marks, so its centre is a mean and needn't be a level. Weight in a distant band can pull a mark far out, and the centre too.", "Densities of states are of both spins, and are converged to about 5%, except beside narrow peaks and in dips. Those at the Fermi level are averaged over about 0.1 eV, so beside a steep edge they take in its tail.", "The empty d shell of Ca is projected on for the shares, and not for the counts.", "The d shell of Ca is wide enough to take in part of the neighbours' states, so its weight at the Fermi level can be too high.", "These states are calculated without spin–orbit coupling, which would split Au 5d and Pt 5d."], "caution": "Some of these results are doubtful; see the notes after them.", "structure": {"cell": {"a": 4.523, "b": 5.645, "c": 8.393}, "sites": [["Ca", "4i", 0, 0, 0.3001], ["Pt", "4g", 0, 0.2692, 0], ["Au", "2b", 0, 0.5, 0.5]], "relaxed_in": "r²SCAN", "starting_structure": "a guess, made by putting other elements into a structure that a learned potential had relaxed, and scaling its cell"}, "values": {"filled_shells": {"Pt 5d": {"electrons_per_atom": 9.4, "centre_eV": -3.04, "lower_mark_eV": -5.0, "upper_mark_eV": -1.5}, "Au 5d": {"electrons_per_atom": 9.8, "centre_eV": -4.69, "lower_mark_eV": -5.7, "upper_mark_eV": -2.5}}, "states_at_the_fermi_level_per_eV_per_atom": 0.33, "mean_states_per_eV_per_atom_in_ranges_from_the_fermi_level": {"−1.5 to 0 eV": 0.38, "−0.3 to 0 eV": 0.27, "0 to 0.3 eV": 0.36, "0 to 1.5 eV": 0.46}, "shares_at_the_fermi_level_percent": {"Pt 5d": 30, "Ca 3d": 20, "Au 5d": 7, "the rest": 43}, "states_at_the_fermi_level_per_eV_per_atom_of_its_element": {"Ca 3d": 0.16, "Pt 5d": 0.24, "Au 5d": 0.11}}, "ground_state": {"method": "r²SCAN", "program": "our DFT code", "energy_above_hull_meV_per_atom": 10, "magnetic_order": "none"}, "notes_on_the_results": {"notes": ["Within 1.5 eV of the Fermi level the density of states, per eV and atom and averaged over about 0.1 eV, is highest (0.80) at the lower end of that range. Within 1.5 eV of the Fermi level it is lowest (0.26) at −0.25 eV.", "The rest of the states lies in shells that aren't named, such as most elements' outer s, or in no orbital, as between the atoms. At the Fermi level it is so large that the named shells are a poor description. Most metals' empty p shells aren't projected on, so their neighbours' counts and shares take in part of that weight."]}, "run_times": {"this_property": ["Our DFT code, r²SCAN single point with density of states, 2 runs (5 atoms, 10×10×10 k-mesh, 19×19×19 k-mesh for the density of states): 15 to 18 s each on 16 vCPUs (AMD EPYC).", "Of these, the runs added for the analysis of the shells (methods run: r²SCAN) used 4.0 vCPU-minutes.", "Of these, the runs added for the analysis of the Fermi level (methods run: r²SCAN) used 4.8 vCPU-minutes.", "A calculation may also rest on runs that weren't added for it."]}}